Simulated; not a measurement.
{"material": "amorphous Ge₃₂Sb₉Si₉Se₃₂S₁₈", "family": "chalcogenide glasses", "design": {"Ge": 32, "As": 0, "Sb": 9, "Si": 9, "Ga": 0, "chalcogens": {"Se": 64, "S": 36}}, "nominal_atomic_percent": {"Ge": 32, "Sb": 9, "Si": 9, "Se": 32.0, "S": 18.0}, "method": "One small cell of this glass, which a learned potential quenched from the melt. r²SCAN-D3 in the DFT code relaxed the atoms without spin, in a cell whose volume the potential had set, and HSE06 was run on the result. A gap lies between a cell's highest filled and lowest empty levels at Γ. The gap without tail states leaves about four orbitals per hundred atoms out of each band. The formation energy is from the elements' crystals, with no correction. The quench is many orders of magnitude faster than any real melt's, and the glass has no hydrogen or pores, so a deposited film may be denser or lighter. This composition may crystallise or unmix when it is really melted. In tests r²SCAN-D3 lowered the potential's resting cells by 20 to 75 meV/atom, so the potential's structures are approximate.", "check_against_measurements": "None of these values has been checked against measurements.", "atoms_in_the_cell": {"Ge": 26, "S": 15, "Sb": 8, "Se": 26, "Si": 7}, "shows_crystalline_order": false, "formation_energy_ev_per_atom": -0.198, "r2scan_gap_ev": 0.621, "r2scan_gap_without_tail_states_ev": 1.383, "hse06_gap_ev": 0.896, "hse06_gap_without_tail_states_ev": 1.766, "relaxation": {"converged": true, "steps": 10, "energy_change_ev": -2.402, "largest_force_left_ev_per_angstrom": 0.052}, "structure_from_the_learned_potential": {"cubic_cell_side_angstrom": 13.156, "positions_angstrom": {"Ge": [[9.663, 3.948, 11.019], [12.657, 8.094, 9.284], [12.713, 5.255, 12.245], [1.538, 10.605, 3.789], [0.898, 8.443, 0.692], [12.233, 2.967, 13.141], [4.755, 4.356, 4.05], [8.072, 11.616, 11.174], [3.125, 11.039, 1.963], [2.312, 3.553, 3.896], [2.024, 1.138, 9.821], [4.113, 6.528, 7.714], [13.083, 9.218, 11.57], [9.867, 11.857, 5.609], [5.538, 11.154, 2.457], [7.728, 0.158, 2.832], [6.377, 4.489, 6.03], [0.26, 4.642, 9.949], [6.69, 2.073, 12.079], [3.764, 7.371, 10.098], [9.466, 2.284, 5.211], [10.63, 5.252, 7.371], [5.727, 10.264, 8.337], [11.052, 10.99, 9.82], [3.475, 4.153, 7.741], [12.505, 13.053, 6.103]], "S": [[6.726, 9.241, 2.603], [4.518, 4.998, 12.661], [2.751, 10.9, 5.717], [0.877, 6.405, 8.725], [11.071, 0.073, 10.584], [7.478, 0.7, 10.221], [4.783, 6.278, 2.826], [12.987, 12.248, 3.76], [12.001, 12.442, 0.685], [7.471, 5.864, 0.533], [9.447, 11.723, 3.125], [2.845, 7.511, 6.083], [5.768, 10.944, 10.751], [8.767, 4.202, 6.311], [0.634, 1.622, 11.943]], "Sb": [[11.345, 3.214, 8.977], [10.342, 6.45, 11.705], [2.037, 0.706, 6.51], [2.738, 0.435, 1.31], [8.71, 2.684, 2.546], [10.094, 7.346, 8.966], [9.7, 2.026, 12.937], [11.446, 8.334, 4.962]], "Se": [[5.358, 2.763, 7.366], [1.336, 6.085, 0.41], [8.432, 0.52, 6.393], [2.515, 3.661, 9.948], [6.022, 12.506, 4.333], [0.023, 9.652, 7.459], [11.969, 5.826, 5.474], [5.132, 12.608, 7.79], [7.236, 4.152, 10.386], [5.865, 3.018, 2.262], [6.354, 6.677, 6.966], [2.945, 1.158, 3.932], [4.173, 1.032, 11.195], [0.571, 8.442, 3.451], [12.74, 2.491, 2.283], [10.823, 9.813, 12.005], [11.815, 2.192, 5.56], [1.028, 11.377, 11.144], [8.806, 10.809, 8.947], [1.607, 3.434, 6.375], [6.672, 12.554, 0.82], [3.161, 9.282, 0.411], [9.888, 8.095, 2.876], [6.129, 7.697, 10.786], [8.419, 9.847, 5.849], [3.254, 9.695, 9.079]], "Si": [[8.537, 9.771, 3.581], [0.212, 0.296, 1.967], [6.371, 5.722, 11.844], [12.705, 12.937, 11.892], [2.245, 9.294, 7.04], [5.565, 12.914, 9.965], [5.644, 5.111, 1.3]]}}, "structure_relaxed_by_dft": {"cubic_cell_side_angstrom": 13.156, "positions_angstrom": {"Ge": [[9.688, 3.892, 11.125], [12.734, 8.148, 9.227], [12.693, 5.273, 12.329], [1.564, 10.668, 3.898], [0.559, 8.638, 0.805], [12.115, 2.963, 0.141], [4.72, 4.309, 3.956], [8.231, 11.607, 11.121], [3.068, 11.049, 1.921], [2.259, 3.384, 3.773], [1.964, 1.153, 9.617], [4.283, 6.546, 7.782], [0.001, 9.243, 11.503], [9.864, 11.595, 5.648], [5.484, 11.26, 2.452], [7.734, 0.132, 2.805], [6.543, 4.372, 5.883], [0.257, 4.66, 9.996], [6.642, 2.154, 11.806], [3.779, 7.347, 10.158], [9.74, 2.179, 5.159], [10.601, 5.362, 7.502], [5.829, 10.159, 8.5], [11.114, 11.106, 9.517], [3.605, 4.17, 7.687], [12.629, 0.126, 6.487]], "S": [[6.657, 9.327, 2.334], [4.534, 5.073, 12.465], [2.838, 10.893, 5.763], [0.952, 6.41, 8.792], [10.915, 0.056, 10.688], [7.567, 0.702, 10.163], [4.847, 6.273, 2.782], [13.011, 12.248, 3.938], [11.921, 12.355, 0.759], [7.488, 5.719, 0.494], [9.405, 11.686, 3.053], [3.024, 7.394, 6.08], [5.759, 11.014, 10.818], [8.864, 4.033, 6.341], [0.402, 1.718, 12.041]], "Sb": [[11.382, 3.178, 8.927], [10.289, 6.409, 11.855], [2.099, 0.953, 6.842], [2.577, 0.46, 1.262], [8.652, 2.645, 2.711], [10.078, 7.489, 9.153], [9.685, 1.894, 13.075], [11.341, 8.447, 5.029]], "Se": [[5.452, 2.763, 7.4], [1.012, 6.178, 0.74], [8.626, 0.496, 6.355], [2.484, 3.629, 9.876], [6.068, 12.584, 4.328], [0.105, 9.504, 7.277], [11.911, 5.92, 5.568], [5.22, 12.472, 7.747], [7.348, 4.138, 10.283], [5.392, 2.986, 2.038], [6.52, 6.492, 6.985], [2.948, 1.045, 3.805], [4.291, 1.175, 11.03], [0.584, 8.494, 3.824], [12.617, 2.425, 2.462], [10.793, 9.722, 11.649], [12.048, 2.351, 5.703], [1.008, 11.52, 11.119], [8.751, 10.95, 8.806], [1.726, 3.536, 6.312], [6.571, 12.663, 0.805], [3.001, 9.156, 0.57], [9.936, 8.189, 2.787], [6.351, 7.657, 10.665], [8.121, 9.767, 5.688], [3.227, 9.6, 9.078]], "Si": [[8.411, 9.744, 3.455], [0.128, 0.224, 2.063], [6.448, 5.751, 11.779], [12.597, 12.933, 11.944], [2.336, 9.18, 6.981], [5.627, 12.927, 9.876], [5.553, 5.082, 1.203]]}}, "run_times": ["a learned potential's quench at 0.5 K/ps in LAMMPS, 4 melts to a run, 4 runs (400 atoms): 5,966 to 8,930 s each on 4 vCPUs (AMD EPYC, Intel Xeon).", "a learned potential's quench of 6 small cells in LAMMPS (82 atoms): 344 s on 4 vCPUs (AMD EPYC).", "r²SCAN-D3 relaxation, 6 runs (77 to 82 atoms): 144 to 432 s each on 16 vCPUs (AMD EPYC, Intel Xeon).", "r²SCAN-D3 single point, 6 runs (77 to 82 atoms): 9 to 23 s each on 16 vCPUs (AMD EPYC).", "HSE06 single point, 6 runs (77 to 82 atoms): 21 to 41 s each on 16 vCPUs (AMD EPYC, Intel Xeon)."]}